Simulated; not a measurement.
{"formula": "RaSrPdF6", "space_group": "Aea2", "property": "orbital make-up of the electronic states", "method": {"name": "r²SCAN, with Löwdin's projections of the states", "program": "our DFT code", "known_error": "In our tests on 61 crystals, our DFT code and VASP agreed within 0.05 eV on a centre and 1 point on a share nine times in ten, but another choice of orbitals often changes a share by 10 to 60% of itself, and typically moves a centre by 0.1 eV, or by 0.3 for an early metal's d and 0.7 for a metal's p."}, "notes": ["Our DFT code projects the states on free atoms' orbitals, made orthogonal by Löwdin's method, and our own script averages over energy, so counts and shares are approximate.", "A shell's centre is the mean energy of the middle 80% of its filled states, over all its element's atoms, and its marks are the means around their 10% and 90% points. Its count includes its share of the bonds, so a formally empty shell has one too.", "What a shell has below the lowest energy that is counted, as in the 2s bands of N, O and F, is left out, so its count can be short.", "Energies are from the valence-band top, and states are counted down to −12 eV. A shell may have gaps between its marks, so its centre is a mean and needn't be a level. Weight in a distant band can pull a mark far out, and the centre too.", "The shares of the highest filled and the lowest empty state are means over any states that are degenerate with them. Those within 0.3 eV can differ, since a flatter band nearby can outweigh that state.", "The rest of the states lies in shells that aren't named, such as most elements' outer s, or in no orbital, as between the atoms. Most metals' empty p shells aren't projected on, so their neighbours' counts and shares take in part of that weight.", "The empty d shells of Ra and Sr are projected on for the shares, and not for the counts.", "The d shells of Ra and Sr are wide enough to take in part of the neighbours' states, so their weight in the filled states can be too high.", "The values leave out spin–orbit coupling.", "The remaining notes are on the crystal's structure and ground state.", "Nearly all the compounds of Ra from which the hull is built are copies of like elements' compounds, so a missing competing phase is likelier than usual.", "In our tests on compounds of Rh, Ir, Pd, Pt or Au with oxygen or a halogen, the gap in r²SCAN was typically 30 to 50% narrower than HSE06's, which may itself be too wide."], "values": {"filled_shells": {"Pd 4d": {"electrons_per_atom": 8.4, "centre_eV": -1.16, "lower_mark_eV": -5.3, "upper_mark_eV": -0.1}, "F 2p": {"electrons_per_atom": 5.7, "centre_eV": -3.75, "lower_mark_eV": -5.3, "upper_mark_eV": -2.5}}, "shares_within_0.3_eV_of_the_valence_band_top_percent": {"Pd 4d": 78, "F 2p": 13, "the rest": 8}, "shares_within_0.3_eV_of_the_conduction_band_bottom_percent": {"Pd 4d": 63, "F 2p": 30, "Ra 6d": 1, "Sr 4d": 1, "the rest": 6}, "shares_of_the_highest_filled_state_percent": {"Pd 4d": 73, "F 2p": 18, "the rest": 9}, "shares_of_the_lowest_empty_state_percent": {"Pd 4d": 63, "F 2p": 29, "Ra 6d": 2, "Sr 4d": 1, "the rest": 6}}, "structure": {"cell": {"a": 6.05, "b": 6.055, "c": 17.212}, "sites": [["Ra", "4a", 0, 0, 0], ["Sr", "4a", 0, 0, 0.3219], ["Pd", "4a", 0, 0, 0.6698], ["F", "8b", 0.1598, 0.1595, 0.5869], ["F", "8b", 0.1639, 0.1636, 0.7513], ["F", "8b", 0.2469, 0.2565, 0.4031]], "relaxed_in": "r²SCAN", "starting_structure": "a guess, made by putting other elements into another crystal's structure, with its cell estimated from like compounds, by learned potentials and a fit to DFT's volumes"}, "ground_state": {"method": "r²SCAN", "program": "our DFT code", "energy_above_hull_meV_per_atom": 26, "magnetic_order": "none"}, "run_times": {"this_property": ["Our DFT code, r²SCAN single point with density of states, 2 runs (18 atoms, 100 k-points, 900-point k-mesh for the density of states): 94 s to 2.0 min each on 16 vCPUs (Intel Xeon).", "Of these, the runs added for the analysis of the shells (methods run: r²SCAN) used 32 vCPU-minutes.", "Of these, the runs added for the analysis of the band edges (methods run: r²SCAN) used 25 vCPU-minutes.", "A calculation may also rest on runs that weren't added for it."]}}